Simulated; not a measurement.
{"formula": "RbBaAs3", "space_group": "C2/m", "property": "effective masses", "method": {"name": "r²SCAN+rVV10 without spin–orbit coupling or phonons, as the bare bands' conductivity masses, averaged over each edge's carriers at 300 K", "program": "Our DFT code and BoltzTraP2 26.3.1", "known_error": "In our tests against HSE06 with spin–orbit coupling, r²SCAN's mean masses were 8% off for the electrons of 12 semiconductors and 13% off for the holes of nine, which were mostly too light."}, "notes": ["A carrier's mass is the harmonic mean over directions.", "The distance to the next band is the least at one k-point, among the states within 0.1 eV of the edge.", "Coordinates of k are in the reciprocal axes of the conventional cell."], "caution": "Some of these results are doubtful; see the notes after them.", "values": {"electron_mass_mₑ": 0.91, "electron_masses_by_direction_mₑ": {"along b": 0.59, "at 9° from c": 0.78, "at 9° from the normal to the bc plane": 2.9}, "electron_density_of_states_mass_mₑ": 3.2, "effective_density_of_conduction_states_at_300_K_per_cm3": 1.5e+20, "conduction_bottom_at": "near k = (0.83, 0.24, −0.53)", "distance_to_the_next_conduction_band_eV": 0.16, "hole_mass_mₑ": 2.5, "hole_masses_by_direction_mₑ": {"at 19° from a": 1.4, "at 19° from the normal to the ab plane": 3.4, "along b": 4.7}, "hole_density_of_states_mass_mₑ": 3.3, "effective_density_of_valence_states_at_300_K_per_cm3": 1.5e+20, "valence_top_at": "near k = (0, 0.67, 0.5)", "distance_to_the_next_valence_band_eV": 0.8}, "structure": {"cell": {"a": 9.576, "b": 8.686, "c": 9.191, "beta": 120.07}, "sites": [["Rb", "4g", 0, 0.2388, 0], ["Ba", "4i", 0.2599, 0, 0.4873], ["As", "4i", 0.1925, 0, 0.7998], ["As", "8j", 0.0437, 0.2361, 0.6524]], "relaxed_in": "r²SCAN+rVV10", "starting_structure": "a guess, made by putting other elements into another crystal's structure, and relaxing or resizing it with learned potentials"}, "ground_state": {"method": "r²SCAN+rVV10", "program": "our DFT code", "energy_above_hull_meV_per_atom": 29, "magnetic_order": "none"}, "repeats": [{"of": "a calculation of effective masses", "report": ["Carrier masses, on the structure that our DFT code relaxed, by BoltzTraP2 on VASP's bands in r²SCAN+rVV10 without spin–orbit coupling, whose gap is 0.58 eV. They are averaged over the carriers in all of a band edge's valleys at 300 K, with one relaxation time. Below, k is in the reciprocal axes of the conventional cell.", "Electrons, whose edge lies at a point near k = (0.83, 0.24, −0.53): 0.60 mₑ along b, 0.78 at 9° from c and 2.92 at 9° from the normal to the bc plane, with a harmonic mean of 0.91. Their density-of-states mass, with all bands and valleys, is 3.21 mₑ. At the edge's own wavevector, the next band lies 0.51 eV higher. Among the states within 0.1 eV of the edge, that vertical distance falls to about 0.16 eV.", "Holes, whose edge lies at a point near k = (0, 0.67, 0.5): 1.43 mₑ at 19° from a, 3.43 at 19° from the normal to the ab plane and 4.73 along b, with a harmonic mean of 2.50. Their density-of-states mass, with all bands and valleys, is 3.34 mₑ. At the edge's own wavevector, the next band lies 1.16 eV lower. Among the states within 0.1 eV of the edge, that vertical distance falls to about 0.80 eV.", "Each run chooses its own uniform k-mesh, which here has 175 points, so part of any difference from another run may be the mesh's."], "run_times": {"this_calculation": ["BoltzTraP2, band interpolation and Boltzmann transport (10 atoms, 3 bands, 782 irreducible k-points): 25 s on 4 vCPUs (AMD EPYC)."]}}], "notes_on_the_results": {"notes": ["HSE06 puts the conduction bottom near k = (0.07, 0, −0.16), so the electrons' masses may differ from these.", "The remaining notes are on the crystal's structure and ground state.", "At its size, the gap in r²SCAN+rVV10 is typically 20 to 40% too narrow, by our tests, and can be under half the real one."]}, "run_times": {"this_property": ["Our DFT code, r²SCAN+rVV10 single point with band energies, 6 runs (10 atoms, 64 k-points): from 6 s (bands at 54 k-points) to 24 s (bands at 320 k-points) on 16 vCPUs (AMD EPYC), summing to 1.7 min.", "Our DFT code, r²SCAN+rVV10 single point with band energies (10 atoms, 64 k-points, bands at 1 k-point): 14 s on 4 vCPUs (Intel Xeon).", "BoltzTraP2, band interpolation and Boltzmann transport (10 atoms, 3 bands, 782 irreducible k-points): 21 s on 4 vCPUs (Intel Xeon).", "Together these used 29 vCPU-minutes."]}}